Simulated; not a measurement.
{"subject": "Segregation of Ru to the Σ5 (001) twist boundary of Cu (fcc)", "series": ["Guests at the Σ5 (001) twist boundary of Cu (fcc), in which the guest changes", "Ru at the grain boundaries of Cu (fcc), in which the boundary changes", "Ru at the Σ5 (001) twist boundary of fcc metals, in which the host changes"], "method": "Plane-wave PAW r²SCAN, at a cutoff of 450 eV, with no spin–orbit coupling, zero-point energy or entropy. The periodic cell has 150 sites and one guest for every 0.64 nm² of the boundary, 8.0 Å from its images. Its size is fixed, and its second boundary, whose atoms are held, is 14.6 Å away. The learned potential PET-MAD proposed forms at the boundary from 35 starts. r²SCAN relaxed 10 of those forms, mostly the likeliest to be lowest. The perfect crystal, in a cell of 108 sites, was searched likewise. The starts had the guest both on sites and in holes, and an atom that it replaces goes to the perfect crystal. The boundary has more symmetry than the whole cell, so some of the forms that were relaxed may be near copies. Only the lowest of any that match is listed. A guest beside a vacancy wasn't tried, and a large one may lie lower there. Relaxations ran to 0.015 eV/Å, looser than the program's default, on 6 k-points with a Gaussian smearing of 0.25 eV. Each energy is a single point on 33 k-points, at a smearing of 0.15 eV, with a search for lower electronic states, extrapolated to no smearing. In those the program solves a few k-points and interpolates to the rest, which isn't its default, and the search's trials take a coarser mesh. The other cells' meshes are about as dense. The other methods are such single points on r²SCAN's lowest structures, scaled to their own volume of Cu: PBEsol (360 eV, lengths × 0.9964) and RPBE (360 eV, lengths × 1.0269). Neighbours are an element's atoms up to 1.25 times as far as its nearest. A segregation energy is a form's energy less that of the guest's lowest form in the perfect crystal, so a negative one means that the boundary binds it. Whether the guest would dissolve or precipitate isn't tested.", "known_errors": "In our tests on 14 cases in metals, twice the area moved the lowest segregation energy by 0.04 eV on average (6% of the mean size, and at most 0.20 eV), and the change in the work of separation by 0.05 eV on average (5% of the mean size, and at most 0.39 eV). Harder searches on other potentials found a form over 0.05 eV lower, in the bulk or at the boundary, in none of 40 random cases, and on the faces in 1 of 40.", "lab_check": "This sort missed its lab check, of segregation energies in metals. Differences between guests' enthalpies in one metal were off by 0.43 eV, or 139% of their measured size. The median of three of our higher-energy boundaries stood for a polycrystal. Ours is the lowest site's energy at 0 K, while a measurement is made hot, and averages over many sites.", "clean_boundary": {"method": "r²SCAN", "crystal": "fcc", "sigma": 5, "disorientation_deg": 36.87, "energy_J_m2": 0.824, "excess_volume_A": 0.3, "work_of_separation_J_m2": 2.66, "roomiest_hole_radius_A": 1.87, "roomiest_hole_radius_in_the_bulk_A": 1.79, "repeat_in_coincidence_cells": 1, "found_by": "A search of 11,328 trials on interatomic potentials, ranked by the learned PET-MAD, varied the grains' slide, the boundary's number of atoms and its repeat, at the crystal's composition. r²SCAN relaxed the lowest candidates, and this is the lowest of those that ended soundly, or the simplest that ties with it. Another form lies within 3% of its energy."}, "in_the_perfect_crystal": [{"form": "in place of Cu", "r²SCAN": {"site_without_the_guest": {"neighbours": "12 Cu at a mean 2.53 Å", "Voronoi_volume_A3": 11.4}, "guest_to_neighbours_A": {"Cu": [2.55, 2.55, 2.56, 2.56, 2.56, 2.56, 2.56, 2.56, 2.56, 2.56, 2.56, 2.56]}, "guest_Voronoi_volume_A3": 11.8, "largest_move_of_the_host_A": 0.03, "guest_Bader_charge_e": -0.25, "guest_Hirshfeld_moment_muB": 0.0}, "PBEsol": {"guest_Hirshfeld_moment_muB": 0.0}, "RPBE": {"guest_Hirshfeld_moment_muB": 0.0}}], "at_the_boundary": [{"form": "in place of Cu, 0.9 Å from the plane (the roomiest site)", "r²SCAN": {"site_without_the_guest": {"neighbours": "12 Cu at a mean 2.61 Å", "Voronoi_volume_A3": 13.0}, "guest_to_neighbours_A": {"Cu": [2.62, 2.63, 2.63, 2.63, 2.63, 2.63, 2.63, 2.64, 2.65, 2.65, 2.65, 2.65]}, "guest_Voronoi_volume_A3": 13.3, "largest_move_of_the_host_A": 0.04, "guest_Bader_charge_e": -0.13, "guest_Hirshfeld_moment_muB": 1.02, "segregation_energy_eV": -0.09}, "PBEsol": {"guest_Hirshfeld_moment_muB": 0.0}, "RPBE": {"guest_Hirshfeld_moment_muB": 0.0}}, {"form": "in place of Cu, 2.8 Å from the plane", "r²SCAN": {"site_without_the_guest": {"neighbours": "12 Cu at a mean 2.53 Å", "Voronoi_volume_A3": 11.5}, "guest_to_neighbours_A": {"Cu": [2.52, 2.52, 2.53, 2.55, 2.56, 2.57, 2.57, 2.57, 2.57, 2.58, 2.59, 2.64]}, "guest_Voronoi_volume_A3": 11.9, "largest_move_of_the_host_A": 0.08, "guest_Bader_charge_e": -0.24, "guest_Hirshfeld_moment_muB": 0.0, "segregation_energy_eV": -0.04}}, {"form": "in place of Cu, 2.9 Å from the plane (the tightest site)", "r²SCAN": {"site_without_the_guest": {"neighbours": "12 Cu at a mean 2.52 Å", "Voronoi_volume_A3": 11.3}, "guest_to_neighbours_A": {"Cu": [2.54, 2.54, 2.54, 2.54, 2.55, 2.55, 2.55, 2.55, 2.57, 2.57, 2.57, 2.58]}, "guest_Voronoi_volume_A3": 11.8, "largest_move_of_the_host_A": 0.08, "guest_Bader_charge_e": -0.24, "guest_Hirshfeld_moment_muB": 0.0, "segregation_energy_eV": 0.07}}], "lowest_form": {"segregation_energy_eV": {"r²SCAN": -0.09, "PBEsol": -0.05, "RPBE": 0.03}, "agreement": "In r²SCAN the boundary binds the guest. In PBEsol and RPBE the value is within 0.05 eV of zero. They span 0.12 eV, or 133% of the largest."}, "cohesion": {"method": "The cell is parted at the weakest cut that was found for the clean boundary (others may be as weak) by 13 Å of vacuum, with a dipole correction, and relaxed. The change in the work of separation is the guest's energy on the faces less that in its lowest form at the boundary (Rice and Wang's measure), so a positive one strengthens it and a negative one embrittles it. This is ideal brittle parting, with no plasticity, and it matters only as far as the guest gathers there. r²SCAN relaxed 3 of the potential's forms on the faces.", "lab_check": "This sort passed its lab check, of the sign of a guest's effect on cohesion in metals. Most of those measurements are loose, and the size of the change is unchecked.", "with_the_guest_in_its_lowest_form_on_or_just_under_either_face": {"form": "in place of Cu, 1.6 Å beneath the outermost plane of a face", "r²SCAN": {"site_without_the_guest": {"neighbours": "12 Cu at a mean 2.52 Å", "Voronoi_volume_A3": 11.3}, "guest_to_neighbours_A": {"Cu": [2.51, 2.51, 2.51, 2.51, 2.56, 2.56, 2.56, 2.56, 2.58, 2.58, 2.58, 2.58]}, "guest_Voronoi_volume_A3": 11.7, "largest_move_of_the_host_A": 0.09, "guest_Bader_charge_e": -0.22, "guest_Hirshfeld_moment_muB": 0.0, "change_in_work_function_eV": 0.03, "segregation_energy_eV": -0.06}, "PBEsol": {"guest_Hirshfeld_moment_muB": 0.0}, "RPBE": {"guest_Hirshfeld_moment_muB": 0.0}, "change_in_work_of_separation_eV_per_guest": {"r²SCAN": 0.04, "PBEsol": 0.0, "RPBE": -0.08}, "at_this_coverage": {"r²SCAN": {"J_m2": 0.01, "percent_of_the_clean_work": 0.4}}, "agreement": "In RPBE it lowers the work of separation of the boundary. In r²SCAN and PBEsol the value is within 0.05 eV of zero. They span 0.12 eV, or 150% of the largest."}, "with_the_guest_left_where_that_cut_finds_it": {"form": "in place of Cu, in the outermost plane of a face", "r²SCAN": {"site_without_the_guest": {"neighbours": "8 Cu at a mean 2.51 Å"}, "guest_to_neighbours_A": {"Cu": [2.56, 2.56, 2.56, 2.56, 2.57, 2.57, 2.57, 2.57]}, "largest_move_of_the_host_A": 0.07, "guest_Bader_charge_e": -0.13, "guest_Hirshfeld_moment_muB": 1.51, "change_in_work_function_eV": 0.11, "segregation_energy_eV": 0.58}, "PBEsol": {"guest_Hirshfeld_moment_muB": 0.0}, "RPBE": {"guest_Hirshfeld_moment_muB": 1.17}, "change_in_work_of_separation_eV_per_guest": {"r²SCAN": 0.67, "PBEsol": 0.84, "RPBE": 0.73}, "at_this_coverage": {"r²SCAN": {"J_m2": 0.17, "percent_of_the_clean_work": 6.3}}, "agreement": "The methods agree on the sign. In r²SCAN, PBEsol and RPBE it raises the work of this parting, which isn't the easiest. They span 0.17 eV, or 20% of the largest."}}, "structure": {"about": "The lowest form at the boundary, relaxed in r²SCAN, in Å, from the guest outwards. The boundary is normal to z.", "cell": [[5.654, 5.654, 0.0], [-5.654, 5.654, 0.0], [-2.822, -0.526, 27.417]], "atoms": "Ru 0.00 0.00 0.00; Cu 0.51 -1.68 1.95; Cu 2.35 1.16 -0.22; Cu -1.69 -0.50 1.95; Cu -1.17 2.34 -0.22; Cu -2.35 -1.17 -0.22; Cu 1.16 -2.35 -0.22; Cu 1.69 0.52 1.96; Cu -0.51 1.70 1.95; Cu 1.68 -0.56 -1.98; Cu 0.55 1.68 -1.98; Cu -1.68 0.55 -1.98; Cu -0.56 -1.68 -1.98; Cu 1.14 3.32 -0.22; Cu 3.32 -1.14 -0.22; Cu -3.32 1.14 -0.23; Cu -1.14 -3.32 -0.23; Cu 0.00 0.01 3.73; Cu 0.00 0.00 -3.78; Cu -2.83 -2.82 1.72; Cu -2.83 2.83 1.72; Cu -0.50 -3.97 1.94; Cu 3.98 -0.49 1.94; Cu -3.98 0.51 1.94; Cu 0.50 3.99 1.94; Cu -1.16 -2.26 3.68; Cu 2.28 -1.15 3.68; Cu 2.82 2.82 -2.03; Cu -0.56 3.98 -1.97; Cu 3.98 0.56 -1.97; Cu -2.28 1.17 3.68; Cu -3.99 -0.57 -1.96; Cu 2.82 -2.83 -2.03; Cu 1.16 2.29 3.68; Cu 0.56 -3.99 -1.97; Cu -1.13 2.26 -3.77; Cu 2.26 1.12 -3.78; Cu -2.27 -1.13 -3.77; Cu 1.12 -2.27 -3.78; Cu 1.15 -3.38 3.68; Cu -3.39 -1.14 3.68; Cu 3.39 1.17 3.68; Cu -1.16 3.40 3.68; Cu 1.12 3.39 -3.77; Cu 3.39 -1.12 -3.77; Cu -3.39 1.12 -3.77; Cu -1.12 -3.40 -3.77; Cu 5.65 0.00 0.00; Cu 0.56 -1.69 5.47; Cu -1.71 -0.55 5.47; Cu 1.70 0.58 5.47; Cu -0.57 1.71 5.47; Cu 0.56 1.69 -5.56; Cu -1.70 0.56 -5.56; Cu 1.70 -0.57 -5.56; Cu -0.57 -1.70 -5.56; Cu -0.56 -3.94 5.48; Cu 3.95 -0.55 5.48; Cu -3.95 0.58 5.48; Cu -5.66 0.01 3.74; Cu -2.83 -2.82 5.49; Cu 0.56 3.96 5.48; Cu -2.83 2.84 5.49; Cu 5.65 0.00 -3.78; Cu 2.83 2.82 -5.56; Cu 2.83 -2.83 -5.56; Cu -0.57 3.96 -5.57; Cu 3.96 0.56 -5.57; Cu -3.96 -0.57 -5.57; Cu 0.56 -3.96 -5.57; Cu 0.00 0.01 7.25; Cu 0.00 -0.01 -7.35; Cu -1.13 -2.25 7.26; Cu 2.26 -1.12 7.26; Cu 1.13 2.27 7.26; Cu -2.26 1.14 7.27; Cu -1.13 2.26 -7.35; Cu 2.26 1.12 -7.35; Cu 1.13 -2.27 -7.35; Cu -2.26 -1.14 -7.36; Cu 1.13 -3.38 7.26; Cu -3.39 -1.12 7.26; Cu -1.13 3.40 7.26; Cu 3.39 1.15 7.27; Cu 1.13 3.38 -7.35; Cu -3.39 1.13 -7.35; Cu -1.13 -3.39 -7.35; Cu 3.39 -1.14 -7.36; Cu -5.66 0.01 7.25; Cu 0.56 -1.68 9.04; Cu 1.69 0.58 9.05; Cu -1.70 -0.56 9.05; Cu -0.56 1.71 9.05; Cu 5.65 -0.01 -7.36; Cu 0.56 1.69 -9.13; Cu 1.69 -0.57 -9.14; Cu -1.70 0.57 -9.14; Cu -0.56 -1.70 -9.14; Cu -0.56 -3.94 9.05; Cu 0.56 3.97 9.04; Cu -2.83 -2.81 9.05; Cu 3.96 -0.56 9.05; Cu -3.97 0.58 9.05; Cu -2.83 2.85 9.05; Cu 0.56 -3.96 -9.13; Cu -0.56 3.95 -9.14; Cu 2.83 2.81 -9.15; Cu 3.96 0.57 -9.14; Cu -3.97 -0.57 -9.14; Cu 2.83 -2.84 -9.15; Cu 0.01 -0.01 10.84; Cu 0.01 0.02 -10.95; Cu -2.26 1.14 10.78; Cu 2.24 -1.13 10.84; Cu -1.10 -2.24 10.85; Cu 1.12 2.30 10.84; Cu -2.26 -1.14 -10.89; Cu 2.23 1.13 -10.95; Cu -1.11 2.24 -10.95; Cu 1.12 -2.29 -10.95; Cu 1.12 -3.35 10.84; Cu -1.10 3.42 10.84; Cu -3.42 -1.13 10.84; Cu 3.39 -1.14 -10.88; Cu 1.12 3.36 -10.95; Cu -3.42 1.13 -10.95; Cu -2.26 -4.51 10.78; Cu 4.55 2.24 -10.95; Cu -5.65 -0.01 10.84; Cu 5.66 0.02 -10.95; Cu -0.59 1.64 12.58; Cu 1.72 0.65 12.57; Cu -1.77 -0.53 12.58; Cu -0.59 -1.63 -12.69; Cu 1.72 -0.64 -12.68; Cu -1.77 0.54 -12.68; Cu 0.57 -1.68 12.80; Cu 0.56 1.68 -12.91; Cu 3.89 -0.53 12.58; Cu -2.76 2.82 12.57; Cu -2.76 -2.84 12.57; Cu -3.93 0.65 12.57; Cu -0.59 -4.01 12.58; Cu 3.89 0.54 -12.68; Cu 2.89 -2.81 -12.68; Cu 2.89 2.84 -12.68; Cu 0.56 -3.97 -12.91; Cu 1.72 5.01 -12.68; Cu 5.07 -1.63 -12.69; Cu -5.09 -1.68 12.80"}, "run_times": ["relaxations with the learned potential PET-MAD, which propose the guest's sites, 3 runs (108 to 150 atoms): 95 to 341 s each on 16 vCPUs (AMD EPYC, Intel Xeon).", "r²SCAN relaxation, 4 runs (108 to 109 atoms): 95 to 353 s each on 8 vCPUs (AMD EPYC).", "r²SCAN single point, with a search for lower electronic states, in the DFT code, 3 runs (108 to 150 atoms): 354 to 1,585 s each on 16 vCPUs (AMD EPYC, Intel Xeon).", "r²SCAN single point, with a search for lower electronic states, in the DFT code (108 atoms): 28 s on one H200.", "PBEsol stresses of the perfect crystal, for its lattice, in the DFT code (1 atoms): 4 s on 16 vCPUs (AMD EPYC).", "PBEsol single point, with a search for lower electronic states, in the DFT code, 2 runs (108 atoms): 319 to 565 s each on 8 vCPUs (AMD EPYC).", "RPBE stresses of the perfect crystal, for its lattice, in the DFT code (1 atoms): 5 s on 16 vCPUs (AMD EPYC).", "RPBE single point, with a search for lower electronic states, in the DFT code, 2 runs (108 atoms): 466 to 758 s each on 8 vCPUs (AMD EPYC).", "r²SCAN relaxation (150 atoms): 11 s on one H200.", "r²SCAN relaxation, 12 runs (150 atoms): 219 to 2,479 s each on 16 vCPUs (AMD EPYC, AMD EPYC 9755, Intel Xeon).", "r²SCAN single point, with a search for lower electronic states, in the DFT code, 8 runs (150 atoms): 39 to 62 s each on one H100.", "PBEsol single point, with a search for lower electronic states, in the DFT code, 3 runs (150 atoms): 33 to 54 s each on one H100.", "PBEsol single point, with a search for lower electronic states, in the DFT code (150 atoms): 820 s on 16 vCPUs (AMD EPYC).", "RPBE single point, with a search for lower electronic states, in the DFT code, 3 runs (150 atoms): 36 to 51 s each on one H100.", "RPBE single point, with a search for lower electronic states, in the DFT code (150 atoms): 862 s on 16 vCPUs (AMD EPYC).", "r²SCAN relaxation, 4 runs (150 to 151 atoms): 11 to 24 s each on one H100.", "PBEsol single point, with a search for lower electronic states, in the DFT code (150 atoms): 29 s on one H200.", "RPBE single point, with a search for lower electronic states, in the DFT code (150 atoms): 31 s on one H200."]}